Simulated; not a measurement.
{"property": "local vibrational modes of a defect", "host": "silicon", "formula": "Si", "defect": "B on a site of Si paired with Pt on a site of Si", "symbol": "B_Si–Pt_Si", "charge": "-1", "space_group_of_the_host": "Fd-3m", "series": ["Local modes of B on a site of Si paired with another defect, in silicon", "Local modes of B_Si–Pt_Si in silicon, by charge", "Local modes of B_Si–Pt_Si(-1) across hosts"], "method": "Every value is calculated by DFT, and not measured, in the plane-wave PAW program VASP 6.6.1, and is in the meta-GGA r²SCAN unless it's under another method's name. The cell has 216 sites, on the lattice of r²SCAN in our DFT code, with one mean-value k-point, a cutoff of 500 eV and the PAW files B_GW, Pt_sv_GW and Si. Its charge has a uniform background, and its forces no correction for that. Each run began with a rough one in PBEsol, from neutral atoms, whose mismatch in charge can set off a BRMIX warning there. The form and spin that it starts from were the lowest at this charge in HSE06, in a search of many sites, shapes and spins in our DFT code, on an earlier build, in which this charge is stable for some Fermi levels. That leaves out states whose carrier spreads into the host's bands. Such a search misses a lower form in about 4% of cases. r²SCAN relaxed that start, and moved the light atom (B#1) by ±0.02 Å along three axes. The other force constants began as the perfect supercell's in r²SCAN, with guessed springs for new bonds. Those that a local mode needs were then calculated, by further moves along it, until at least 95% of it lay along calculated moves. That analysis is by our own code. To compare methods, r²SCAN, the screened hybrid HSE06 and the GGAs PBEsol and RPBE were each set to relax the defect in a cell of 64 sites with one k-point, and to move it there along the highest of those modes, up to three (only the highest of a degenerate set), allowing for a small change in their shape. All keep that one lattice. Each method's own would change its values. There is no dispersion term, spin–orbit coupling, temperature or zero-point expansion of the lattice.", "lab_check": "For modes of heavier atoms, r²SCAN passed a check against 45 measured lines in semiconductors, with none in an oxide. It found no mode for one. Its harmonic values of the rest were 2.0% off on average and 9% at worst, and its changes between defects in one host were 8% off, with the right sign in 269 of the 270 that were over 3%. HSE06 was about 2% off, and PBEsol and RPBE 3 to 4% too low. Over both H and heavier atoms, 45 isotope shifts were 4.6% off. Most of the measured lines were read in abstracts, reviews and tables, and no mode in a gap of the host's bands was among them.", "known_error": "In four defects in silicon, a 2×2×2 k-mesh changed the local modes in this cell by at most 1.3%. But it changed the two of H beside Pt by 6% and 25%, and H beside Ag didn't converge on it, so a defect with a deep level and a soft bond can be much further off. Harder PAW files at 950 eV changed 115 defects' modes by 0.5% on average and 7% at most. Moving every atom changed three defects' by at most 0.2%. A mode near a band's edge can count as local in one cell and not in another, and one can be missed if it's weakly localised, above all in a gap, or if it lies mostly on a displaced neighbour. Under 1,000 cm⁻¹ HSE06's values, which come from its forces, are now and then rough. ", "definitions": "A local mode here lies outside the perfect crystal's phonon bands (over 1% above their top, or in a gap and 2.5% clear of them), and has at least 30% of its kinetic energy on the light atoms and their neighbours. The defect's other atoms may have modes of their own, which are given apart, and only where they were calculated and lie over 2% above the bands. The point group is that of the atoms within about 3 Å of the defect, to 0.05 Å. Modes that it makes degenerate are given as one, at their mean, since the cell's shape and its k-points can split them, and can lower the point group too. Wavenumbers are harmonic unless they're called anharmonic, and are for each element's commonest isotope. Whether a mode shows in infrared absorption or Raman scattering isn't calculated. A light atom's force constants and own wavenumbers are with every other atom held, along its three principal axes, and aren't lines of a spectrum. Its quartiles are those of the wavenumbers among which its kinetic energy along that axis is shared once all atoms move. Inside the host's bands these are rough, since they rest mostly on the perfect crystal's force constants, and are no sharp lines. A small v is a vacancy.", "notes": ["HSE06 has no value for a mode that may mix strongly with others in that method, or that it found unstable.", "PBEsol has no value for a mode that may mix strongly with others in that method, or that it found unstable.", "RPBE has no value for a mode that may mix strongly with others in that method, or that it found unstable."], "structure_in_r²SCAN": {"shape": "One B lies on a 4-fold site of Si, with 3 Si at 2.01 to 2.09 Å and 1 Pt at 2.11 Å. One Pt lies 0.44 Å from a 4-fold site of Si, with 1 B at 2.11 Å and 3 Si at 2.36 to 2.37 Å. Those two atoms are 2.11 Å apart.", "point_group": "Cs", "atoms_Å": {"B#1": "0.000 0.000 0.000", "Si#2": "-1.143 -1.186 1.145", "Si#3": "-1.065 1.198 -1.347", "Si#4": "1.348 1.196 1.067", "Pt#5": "1.306 -1.028 -1.303"}, "largest_force_left_eV/Å": 0.008}, "electrons_in_r²SCAN": {"net_spin_μB": 0, "least_gap_within_one_spin_at_the_k_point_eV": 0.52, "energies_of_other_net_spins_above_it_unrelaxed_with_64_sites_and_one_k_point_eV": {"2 μB": 0.61}}, "top_of_the_host's_phonon_bands_in_r²SCAN": "519 cm⁻¹, from the force constants of a perfect cell of 216 sites.", "local_modes": [{"r²SCAN_wavenumber_cm⁻¹": 688, "degeneracy": 1, "lies": "32% above the host's phonon bands", "motion": "It mainly stretches Si#2–B#1.", "shares_of_its_kinetic_energy": {"B#1": 0.82, "Si#2": 0.15}, "moves_for_a_longest_of_1": {"B#1": "0.65 0.38 -0.66", "Si#2": "-0.16 -0.15 0.16", "Si#3": "0.00 -0.04 0.03", "Si#4": "-0.03 -0.04 0.00"}, "changes_of_bonds_with_those_moves": {"B#1–Si#2": 1.24, "B#1–Si#3": -0.35, "B#1–Si#4": -0.35, "B#1–Pt#5": -0.64}, "direction_of_B#1's_move": "13° from a ⟨111⟩ direction", "isotopes_in_r²SCAN": [{"change": "¹⁰B in place of ¹¹B at B#1", "wavenumber_cm⁻¹": 716, "shift_cm⁻¹": 27.8}, {"change": "³⁰Si in place of ²⁸Si at Si#2", "wavenumber_cm⁻¹": 684, "shift_cm⁻¹": -3.4}], "by_method_with_64_sites_and_one_k_point_cm⁻¹": {"r²SCAN": 712, "HSE06": 730, "PBEsol": 710, "RPBE": 712}, "methods'_range_as_%_of_their_mean": 2.7}, {"r²SCAN_wavenumber_cm⁻¹": 538, "degeneracy": 1, "lies": "4% above the host's phonon bands", "shares_of_its_kinetic_energy": {"B#1": 0.65, "Si#3": 0.13, "Si#4": 0.07}, "moves_for_a_longest_of_1": {"B#1": "0.79 -0.39 0.48", "Si#2": "-0.03 0.05 -0.09", "Si#3": "-0.20 0.15 -0.14", "Si#4": "-0.13 -0.06 -0.15"}, "changes_of_bonds_with_those_moves": {"B#1–Si#2": -0.12, "B#1–Si#3": 1.21, "B#1–Si#4": -0.72, "B#1–Pt#5": -0.4}, "direction_of_B#1's_move": "17° from a ⟨111⟩ direction", "isotopes_in_r²SCAN": [{"change": "¹⁰B in place of ¹¹B at B#1", "wavenumber_cm⁻¹": 554, "shift_cm⁻¹": 16.3}], "note": "In a cell of 64 sites with one k-point it changed its shape, or by over 6%, so its value is less sure, and the methods aren't compared on it."}, {"r²SCAN_wavenumber_cm⁻¹": 536, "degeneracy": 1, "lies": "3% above the host's phonon bands", "shares_of_its_kinetic_energy": {"B#1": 0.77, "Si#4": 0.07, "Si#2": 0.04}, "moves_for_a_longest_of_1": {"B#1": "0.08 -0.81 -0.58", "Si#2": "0.09 0.12 -0.04", "Si#3": "0.01 0.05 0.05", "Si#4": "0.06 0.14 0.12"}, "changes_of_bonds_with_those_moves": {"B#1–Si#2": -0.25, "B#1–Si#3": 0.13, "B#1–Si#4": 0.89, "B#1–Pt#5": -0.83}, "direction_of_B#1's_move": "11° from a ⟨110⟩ direction", "isotopes_in_r²SCAN": [{"change": "¹⁰B in place of ¹¹B at B#1", "wavenumber_cm⁻¹": 558, "shift_cm⁻¹": 21.8}], "note": "In a cell of 64 sites with one k-point it changed its shape, or by over 6%, so its value is less sure, and the methods aren't compared on it."}], "light_atoms_in_r²SCAN": [{"atom": "B#1", "neighbours_Å": {"Si#2": 2.006, "Si#3": 2.093, "Si#4": 2.095, "Pt#5": 2.112}, "principal_axes": [{"axis": "-0.69 -0.24 0.69", "force_constant_eV/Å²": 16.5, "own_wavenumber_cm⁻¹": 639, "quartiles_cm⁻¹": [690, 690, 690]}, {"axis": "-0.19 0.97 0.15", "force_constant_eV/Å²": 9.99, "own_wavenumber_cm⁻¹": 497, "quartiles_cm⁻¹": [540, 540, 540]}, {"axis": "-0.70 -0.03 -0.71", "force_constant_eV/Å²": 8.67, "own_wavenumber_cm⁻¹": 463, "quartiles_cm⁻¹": [350, 540, 540]}]}], "bonds_by_method_with_64_sites_and_one_k_point_Å": {"B#1–Si#2": {"r²SCAN": 2.002, "HSE06": 2.0, "PBEsol": 1.998, "RPBE": 2.0}}, "host_crystal": {"primitive_cell_Å": ["0.0000 2.7221 -2.7221", "-2.7221 -2.7221 0.0000", "0.0000 2.7221 2.7221"], "supercell_matrices": {"216 sites": [[-3, -6, -3], [-3, 0, 3], [-3, 0, -3]], "64 sites": [[-2, -4, -2], [-2, 0, 2], [-2, 0, -2]]}}, "run_times": ["r²SCAN relaxation, force constants and local modes, in VASP, in the main cell (216 atoms): 6,036 s on 32 vCPUs (AMD EPYC).", "r²SCAN relaxation and displacements, in VASP, in the small cell (64 atoms): 366 s on 16 vCPUs (AMD EPYC).", "HSE06 relaxation and displacements, in VASP, in the small cell (64 atoms): 735 s on 16 vCPUs (AMD EPYC).", "PBEsol relaxation and displacements, in VASP, in the small cell (64 atoms): 143 s on 16 vCPUs (Intel Xeon).", "RPBE relaxation and displacements, in VASP, in the small cell (64 atoms): 443 s on 16 vCPUs (AMD EPYC).", "r²SCAN single point at another spin, in VASP, in the small cell (64 atoms): 73 s on 16 vCPUs (AMD EPYC)."]}